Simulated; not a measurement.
{"formula": "La2YSbO7", "space_group": "Imma", "property": "orbital make-up of the electronic states", "method": {"name": "r²SCAN, with Löwdin's projections of the states", "program": "our DFT code", "known_error": "In our tests on 61 crystals, our DFT code and VASP agreed within 0.05 eV on a centre and 1 point on a share nine times in ten, but another choice of orbitals often changes a share by 10 to 60% of itself, and typically moves a centre by 0.1 eV, or by 0.3 for an early metal's d and 0.7 for a metal's p."}, "notes": ["Our DFT code projects the states on free atoms' orbitals, made orthogonal by Löwdin's method, and our own script averages over energy, so counts and shares are approximate.", "A shell's centre is the mean energy of the middle 80% of its filled states, over all its element's atoms, and its marks are the means around their 10% and 90% points. Its count includes its share of the bonds, so a formally empty shell has one too.", "What a shell has below the lowest energy that is counted, as in the 2s bands of N, O and F, is left out, so its count can be short.", "Energies are from the valence-band top, and states are counted down to −12 eV, or −17 for Sb 5s. A shell may have gaps between its marks, so its centre is a mean and needn't be a level. Weight in a distant band can pull a mark far out, and the centre too.", "The shares of the highest filled and the lowest empty state are means over any states that are degenerate with them. Those within 0.3 eV can differ, since a flatter band nearby can outweigh that state.", "The rest of the states lies in shells that aren't named, such as most elements' outer s, or in no orbital, as between the atoms. Most metals' empty p shells aren't projected on, so their neighbours' counts and shares take in part of that weight.", "The d shells of La and Y are wide enough to take in part of the neighbours' states, so their weight in the filled states can be too high.", "The f shell of La is empty in the free atom, so its count is mixed in from other states, and its weight in the filled states depends much on the projection.", "These states are calculated without spin–orbit coupling, which would split Sb 5p.", "The remaining notes are on the crystal's structure and ground state.", "The gap in r²SCAN is typically 20 to 30% too narrow, by our tests."], "values": {"filled_shells": {"La 5d": {"electrons_per_atom": 1.1, "centre_eV": -2.27, "lower_mark_eV": -3.6, "upper_mark_eV": -1.1}, "La 4f": {"electrons_per_atom": 0.2, "centre_eV": -1.32, "lower_mark_eV": -2.8, "upper_mark_eV": -0.5}, "Y 4d": {"electrons_per_atom": 1.2, "centre_eV": -2.17, "lower_mark_eV": -4.1, "upper_mark_eV": -0.9}, "Sb 5s": {"electrons_per_atom": 0.7, "centre_eV": -7.65, "lower_mark_eV": -8.8, "upper_mark_eV": -5.7}, "Sb 5p": {"electrons_per_atom": 1.1, "centre_eV": -4.28, "lower_mark_eV": -5.7, "upper_mark_eV": -3.0}, "O 2p": {"electrons_per_atom": 4.9, "centre_eV": -1.85, "lower_mark_eV": -4.1, "upper_mark_eV": -0.6}}, "shares_within_0.3_eV_of_the_valence_band_top_percent": {"O 2p": 94, "La 4f": 1, "La 5d": 1, "Y 4d": 1, "the rest": 3}, "shares_within_0.3_eV_of_the_conduction_band_bottom_percent": {"Sb 5s": 32, "O 2p": 24, "La 5d": 12, "Y 4d": 10, "La 4f": 1, "the rest": 21}, "shares_of_the_highest_filled_state_percent": {"O 2p": 96, "La 4f": 1, "the rest": 2}, "shares_of_the_lowest_empty_state_percent": {"Sb 5s": 31, "O 2p": 22, "La 5d": 11, "Y 4d": 10, "the rest": 25}}, "structure": {"cell": {"a": 7.644, "b": 7.741, "c": 10.881}, "sites": [["La", "4a", 0, 0, 0], ["La", "4c", 0.25, 0.25, 0.25], ["Y", "4d", 0.25, 0.25, 0.75], ["Sb", "4b", 0, 0, 0.5], ["O", "4e", 0, 0.25, 0.1296], ["O", "4e", 0, 0.25, 0.4436], ["O", "4e", 0, 0.25, 0.857], ["O", "16j", 0.1899, 0.0252, 0.6231]], "relaxed_in": "r²SCAN", "starting_structure": "a guess, made by putting other elements into another crystal's structure, and relaxing or resizing it with learned potentials"}, "ground_state": {"method": "r²SCAN", "program": "our DFT code", "energy_above_hull_meV_per_atom": 0, "magnetic_order": "none"}, "run_times": {"this_property": ["Our DFT code, r²SCAN single point with density of states (22 atoms, 5×5×5 k-mesh, 10×10×10 k-mesh for the density of states): 43 s on 16 vCPUs (AMD EPYC)."]}}